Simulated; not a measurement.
{"material": "Pm-3m TbHg(110) on Pnma BaCu₂Se₂(001)", "family": "metals on semiconductors and insulators", "design": {"substrate": "BaCu2Se2", "film": "TbHg", "fit": 1}, "method": "One abrupt interface between two stoichiometric slabs in vacuum, at 0 K, with the film strained to the substrate. Indices are on the axes of each space group's standard setting. Each crystal was relaxed beforehand in r²SCAN+rVV10 in VASP. The learned potential PET-MAD ranked its faces and endings, and with D3 chose the arrangement, and but for magnetic metals and some other magnets set the film's thinning and inner displacements and each slab's far face, which DFT holds as they are. r²SCAN+rVV10 in our DFT code (PAW, 480 eV, dipole correction) relaxed up to 6 Å on each side of the interface, and the same atoms of each slab alone, for up to three pairs of endings. The values are those of the pair with the highest work of separation less the cost of its two cuts, which is the potential's less what the bare slabs gain in DFT. Band edges are those of the unstrained bulk crystals in HSE06, plus any spin–orbit shift from r²SCAN in VASP, lined up by the atoms' potentials in each slab's middle, and followed to the interface along any field there.", "check_against_measurements": {"summary": "The barriers were compared with published measurements on 249 pairs, whatever face was measured and with a pair's two barriers related by its measured gap, and were 0.45 eV off for electrons and 0.53 for holes (root mean square), with the largest misses on wide gaps. Their differences between two substrates under one metal beat predicting none, though for electrons only narrowly without the gaps of over 5 eV, but those between two metals on one substrate didn't: they were 0.44 eV off against 0.38, though 70% of those measured at 0.2 eV or more had the right sign. The works were compared with those of 62 pairs, mostly from liquid drops on ceramics or glass and then raised by 28% (the median by which the solid metals' calculated surface energies exceed their liquids' measured surface tensions), and were 0.76 J/m² too high on average, most of all on nitrides, SiC and diamond, and their differences were worse than predicting none (1.04 against 0.54 J/m²). The dipole is unchecked. Where two metals' barriers were calculated to differ by 0.65 eV or more, the measured difference was typically a third of that, so a ranking of metals is the calculation's, and may not hold in real contacts. The 25 electron barriers that were calculated at 0.6 eV or less, with 1.5 eV or more for holes, were 0.5 eV too low on average. About a fifth of the library was added after this comparison: most of its magnets, ordered alloys and semimetals, every crystal of over 24 atoms, and those with Pr, Nd or a noble gas. Eleven electron barriers with those metals, seven of them Cr's, were then 0.77 eV off, or 0.43 without Cr on BN, which was 2.2 eV too low. Three more were stopped unfinished.", "properties": {"electron barrier": {"bar": "missed, with an error in a change of substrate of 0.63 eV, against a bar of 0.40 and 1.31 for predicting no change", "least_change_taken_as_resolved": "0.65 eV"}, "hole barrier": {"bar": "missed, with an error in a change of substrate of 0.80 eV, against a bar of 0.40 and 1.71 for predicting no change", "least_change_taken_as_resolved": "0.8 eV"}}, "failed": {"a barrier's change between two metals on one substrate": "an error of 0.44 eV, against a bar of 0.40 and 0.38 for predicting no change", "work of separation": "an error in a change of 1.04 J/m², against a bar of 0.45 and 0.54 for predicting no change"}}, "known_limit": "Against measurements of liquid metals on crystals with a gap, this method's works of separation did worse than predicting no change. They are those of ideal, clean faces, and can be many times the measured ones, above all on diamond, SiC and nitrides. Where our DFT code holds a lanthanide's 4f shell in the core, it uses pslibrary's PAW files with an added f projector. That projector was set by agreement with VASP, so a repeat in VASP isn't wholly independent.", "warnings": ["The 4f electrons of Tb are held in the core, as for a trivalent atom, by pslibrary's PAW files with an added f projector that was set by agreement with VASP.", "Nothing tests how far the two crystals would react in time, or whether this interface could be grown. Other faces, endings or oxygen contents can give very different values."], "caution": "Some of these results are doubtful; see the notes after them.", "substrate": {"formula": "BaCu2Se2", "space_group": "Pnma", "lattice_lengths_A": [9.511, 4.175, 10.752], "face": "(001)", "cells_in_the_ending": 1, "outer_planes_before_relaxing": "Cu, CuSe at 0.8 Å, CuSe at 1.6 Å, Cu at 2.4 Å", "on_the_relaxed_bare_face": "each element's outermost atom lies at a depth of 0.0 Å for Se, 0.3 Å for Cu and 3.2 Å for Ba", "hse06_gap_eV": 1.69, "r2scan_rvv10_gap_without_spin_orbit_coupling_eV": 1.0, "spin_orbit_coupling_included": true, "bare_ionisation_energy_eV": 5.45, "bare_electron_affinity_eV": 3.76}, "film": {"formula": "TbHg", "space_group": "Pm-3m", "lattice_lengths_A": [3.695, 3.695, 3.695], "face": "(110)", "cells_in_the_ending": 1, "outer_planes_before_relaxing": "TbHg, TbHg at 2.6 Å", "on_the_relaxed_bare_face": "each element's outermost atom lies at a depth of 0.0 Å for Tb and 0.1 Å for Hg", "note": "The lattice lengths are the unstrained crystal's, and the bare levels the strained film's.", "bare_work_function_eV": 3.69}, "fit": "6 cells of TbHg(110) on 3 of BaCu₂Se₂(001), with [1-10] along [1-10], in 119.1 Å² and 210 atoms; the film is strained by +3.6% and −0.7% in the plane and −1.4% along its normal", "values": {"electron_barrier_eV": 0.75, "hole_barrier_eV": 0.94, "work_of_separation_J_per_m2": 2.06, "shortest_distance_across_A": 2.46, "interface_dipole_eV": -0.82}, "standard_errors": {}, "definitions": {"electron_barrier_eV": "The substrate's conduction edge less the Fermi level.", "hole_barrier_eV": "The Fermi level less the substrate's valence edge.", "work_of_separation_J_per_m2": "The energy to part the interface into two relaxed slabs, with the film still strained.", "shortest_distance_across_A": "The shortest distance between an atom of the substrate and one of the film.", "interface_dipole_eV": "How far joining raises the film's levels against the substrate's, from where a common vacuum level puts them."}, "search": ["the learned potential PET-MAD, with D3's dispersion, relaxed 30 placings of 3 pairs of endings, and has a work of separation of 2.14 J/m² for this one", "BaCu₂Se₂ ends, before relaxing and in one cell of its face, in Cu, CuSe at 0.8 Å, CuSe at 1.6 Å, Cu at 2.4 Å", "TbHg ends, before relaxing and in one cell of its face, in TbHg, TbHg at 2.6 Å", "the potential has no spin, and was given Y in place of Tb"], "other_endings": ["in the same DFT with BaCu₂Se₂ ending in CuSe, Cu at 0.8 Å, BaSe at 1.4 Å, which ranks 0.53 J/m² behind: electron barrier 0.93 eV, hole barrier 0.76 eV, dipole −0.54 eV and work of separation 1.50 J/m², with a bare ionisation energy of 4.99 eV for BaCu₂Se₂ and Hg–Cu nearest across (its joined cell's furthest atom, of Cu, moved 1.37 Å; less sure, for a rearranged joined cell)", "in the same DFT with BaCu₂Se₂ ending in BaSe, BaSe at 1.7 Å, Cu at 2.4 Å, which ranks 1.27 J/m² behind: electron barrier 0.57 eV, hole barrier 1.12 eV, dipole +1.57 eV and work of separation 0.79 J/m², with a bare ionisation energy of 3.24 eV for BaCu₂Se₂ and Tb–Se nearest across (its joined cell's furthest atom, of Se, moved 0.59 Å; less sure, for states deep in a bare slab's gap)"], "bonding": "shortest distance across 2.46 Å (Hg–Cu, the film's atom first); contacts within 1.17 times their covalent radii and 0.7 Å of both atoms' shortest: Hg–Cu 11.8 per nm² at 2.46–3.07 Å, Tb–Cu 16.8 per nm² at 2.70–3.57 Å, Tb–Se 9.2 per nm² at 2.78–3.24 Å", "structure": {"cell_A": [[4.175, 9.511, 0.0], [-12.526, 0.0, 0.0], [0.0, 0.0, 51.2]], "symbols": "Se Ba Ba Se Cu Cu Se Se Cu Cu Se Ba Ba Se Cu Cu Se Se Cu Cu Se Ba Ba Se Cu Cu Se Se Cu Cu Se Ba Ba Se Cu Cu Se Se Cu Cu Se Ba Ba Se Cu Cu Se Se Cu Cu Se Ba Ba Se Cu Cu Se Se Cu Cu Se Ba Ba Se Cu Cu Se Se Cu Cu Se Ba Ba Se Cu Cu Se Se Cu Cu Se Ba Ba Se Cu Cu Se Se Cu Cu Se Ba Ba Se Cu Cu Se Se Cu Cu Se Ba Ba Se Cu Cu Se Se Cu Cu Se Ba Ba Se Cu Cu Se Se Cu Cu Se Ba Ba Se Cu Cu Se Se Cu Cu Se Ba Ba Se Cu Cu Se Se Cu Cu Se Ba Ba Se Cu Cu Se Se Cu Cu Tb Hg Tb Hg Tb Hg Tb Hg Tb Hg Tb Hg Tb Hg Tb Hg Tb Hg Tb Hg Tb Hg Tb Hg Tb Hg Tb Hg Tb Hg Tb Hg Tb Hg Tb Hg Tb Hg Tb Hg Tb Hg Tb Hg Tb Hg Tb Hg Tb Hg Tb Hg Tb Hg Tb Hg Tb Hg Tb Hg", "substrate_atoms": 150, "positions_from_the_learned_potential_A": [[-5.22, 9.41, 6.67], [-7.31, 2.26, 6.89], [-7.31, 7.34, 8.16], [-5.22, 4.64, 8.25], [-5.22, 0.48, 9.0], [-7.31, 4.06, 9.66], [-7.31, 1.54, 9.82], [-5.22, 7.98, 10.56], [-5.22, 5.47, 10.6], [-7.3, 8.92, 11.4], [-7.31, 4.96, 11.98], [-5.22, 2.3, 12.06], [-5.22, 7.05, 13.62], [-7.31, 0.21, 13.71], [-7.31, 4.23, 14.33], [-5.22, 0.74, 15.06], [-5.22, 3.24, 15.11], [-7.31, 6.27, 15.95], [-7.31, 8.77, 16.0], [-5.22, 5.28, 16.73], [-5.22, 9.3, 17.35], [-7.31, 2.46, 17.44], [-7.31, 7.21, 19.0], [-5.22, 4.55, 19.08], [-5.22, 0.52, 19.71], [-7.31, 4.02, 20.44], [-7.31, 1.51, 20.49], [-5.22, 8.0, 21.33], [-5.22, 5.49, 21.37], [-7.31, 8.99, 22.1], [-7.31, 4.96, 22.73], [-5.22, 2.3, 22.81], [-5.22, 7.05, 24.38], [-7.31, 0.21, 24.46], [-7.31, 4.23, 25.09], [-5.22, 0.74, 25.82], [-5.22, 3.24, 25.86], [-7.31, 6.27, 26.7], [-7.31, 8.77, 26.75], [-5.22, 5.28, 27.48], [-5.22, 9.34, 28.13], [-7.3, 2.52, 28.26], [-7.37, 7.26, 29.76], [-5.23, 4.66, 29.93], [-5.13, 0.47, 30.47], [-7.72, 4.49, 31.68], [-7.21, 1.27, 31.31], [-5.2, 8.16, 32.11], [-5.84, 5.81, 32.46], [3.94, 9.5, 32.36], [-1.05, 9.41, 6.67], [-3.13, 2.26, 6.89], [-3.13, 7.34, 8.16], [-1.04, 4.64, 8.25], [-1.04, 0.48, 9.0], [-3.13, 4.06, 9.66], [-3.13, 1.54, 9.82], [-1.04, 7.98, 10.56], [-1.04, 5.47, 10.6], [-3.13, 8.92, 11.4], [-3.13, 4.96, 11.98], [-1.04, 2.3, 12.06], [-1.04, 7.05, 13.62], [-3.13, 0.21, 13.71], [-3.13, 4.23, 14.33], [-1.04, 0.74, 15.06], [-1.04, 3.24, 15.11], [-3.13, 6.27, 15.95], [-3.13, 8.77, 16.0], [-1.04, 5.28, 16.73], [-1.04, 9.3, 17.35], [-3.13, 2.46, 17.44], [-3.13, 7.21, 19.0], [-1.04, 4.55, 19.08], [-1.04, 0.52, 19.71], [-3.13, 4.02, 20.44], [-3.13, 1.51, 20.49], [-1.04, 8.0, 21.33], [-1.04, 5.49, 21.37], [-3.13, 8.99, 22.1], [-3.13, 4.96, 22.73], [-1.04, 2.3, 22.81], [-1.04, 7.05, 24.38], [-3.13, 0.21, 24.46], [-3.13, 4.23, 25.09], [-1.04, 0.74, 25.82], [-1.04, 3.24, 25.86], [-3.13, 6.27, 26.7], [-3.13, 8.77, 26.75], [-1.04, 5.28, 27.48], [-1.02, 9.32, 28.13], [-3.16, 2.57, 28.13], [-3.14, 7.22, 29.75], [-1.1, 4.56, 29.78], [-1.02, 0.89, 30.21], [-2.57, 4.12, 31.72], [-3.08, 1.63, 31.19], [-0.97, 7.64, 32.1], [-1.19, 5.32, 33.4], [-7.02, 1.12, 33.79], [3.13, 9.41, 6.67], [-11.48, 2.26, 6.89], [1.04, 7.34, 8.16], [-9.39, 4.64, 8.25], [-9.39, 0.48, 9.0], [1.04, 4.06, 9.66], [-11.48, 1.54, 9.82], [3.13, 7.98, 10.56], [-9.39, 5.47, 10.6], [1.05, 8.92, 11.4], [1.04, 4.96, 11.98], [-9.39, 2.3, 12.06], [-9.39, 7.05, 13.62], [-11.48, 0.21, 13.71], [1.04, 4.23, 14.33], [-9.39, 0.74, 15.06], [-9.39, 3.24, 15.11], [1.04, 6.27, 15.95], [1.04, 8.77, 16.0], [-9.39, 5.28, 16.73], [3.13, 9.3, 17.35], [1.04, 2.46, 17.44], [1.04, 7.21, 19.0], [-9.39, 4.55, 19.08], [-9.39, 0.52, 19.71], [1.04, 4.02, 20.44], [-11.48, 1.51, 20.49], [3.13, 8.0, 21.33], [-9.39, 5.49, 21.37], [1.04, 8.99, 22.1], [1.04, 4.96, 22.73], [-9.39, 2.3, 22.81], [-9.39, 7.05, 24.38], [-11.48, 0.21, 24.46], [1.04, 4.23, 25.09], [-9.39, 0.74, 25.82], [-9.39, 3.24, 25.86], [1.04, 6.27, 26.7], [1.04, 8.77, 26.75], [-9.39, 5.28, 27.48], [3.12, 9.33, 28.11], [1.07, 2.56, 28.18], [0.96, 7.07, 29.66], [-9.37, 4.53, 29.85], [-9.36, 0.52, 30.46], [0.02, 3.83, 31.86], [-11.43, 1.58, 31.29], [2.78, 7.46, 32.11], [-10.03, 3.8, 32.16], [-2.69, 0.0, 32.84], [-5.18, 4.07, 44.53], [-5.87, 7.24, 44.53], [-4.13, 6.44, 41.97], [-6.92, 4.86, 42.0], [-5.17, 4.07, 39.4], [-5.87, 7.24, 39.4], [-4.13, 6.26, 36.99], [-7.11, 4.91, 36.83], [-5.31, 3.02, 32.34], [-5.83, 7.14, 34.83], [-3.09, 8.82, 44.53], [-7.96, 2.48, 44.53], [-6.22, 1.68, 41.97], [-9.01, 0.11, 42.0], [-3.08, 8.82, 39.4], [-7.95, 2.48, 39.4], [-6.38, 1.88, 36.53], [-8.89, 0.04, 36.7], [-2.96, 7.94, 33.98], [-8.35, 3.14, 34.26], [-8.66, 5.65, 44.53], [3.17, 8.82, 44.53], [-7.61, 8.02, 41.97], [2.13, 6.45, 42.0], [-8.65, 5.65, 39.4], [3.18, 8.82, 39.4], [-7.55, 8.15, 37.0], [2.23, 6.4, 36.82], [-8.43, 6.0, 34.04], [3.42, 9.11, 34.81], [-10.75, 0.9, 44.53], [1.08, 4.06, 44.53], [-9.69, 3.27, 41.97], [0.04, 1.69, 42.0], [-10.74, 0.9, 39.4], [1.09, 4.07, 39.4], [-9.82, 3.25, 36.87], [-0.05, 1.9, 36.74], [-10.34, 0.78, 33.86], [1.09, 4.08, 34.38], [0.39, 7.24, 44.53], [-4.48, 0.89, 44.53], [-2.74, 0.1, 41.97], [-1.35, 8.03, 42.0], [0.4, 7.24, 39.4], [-4.48, 0.9, 39.4], [-2.79, 0.09, 36.95], [-1.41, 8.09, 36.76], [0.73, 7.2, 34.27], [-4.53, 0.73, 34.54], [-1.7, 2.48, 44.53], [-2.4, 5.65, 44.53], [-0.65, 4.85, 41.97], [-3.44, 3.28, 42.0], [-1.69, 2.48, 39.4], [-2.39, 5.65, 39.4], [-0.79, 4.99, 36.65], [-3.44, 3.16, 36.76], [-1.76, 2.49, 33.99], [-3.7, 4.92, 34.18]], "relaxed_positions_A": [[-5.22, 9.41, 6.67], [-7.31, 2.26, 6.89], [-7.31, 7.34, 8.16], [-5.22, 4.64, 8.25], [-5.22, 0.48, 9.0], [-7.31, 4.06, 9.66], [-7.31, 1.54, 9.82], [-5.22, 7.98, 10.56], [-5.22, 5.47, 10.6], [-7.3, 8.92, 11.4], [-7.31, 4.96, 11.98], [-5.22, 2.3, 12.06], [-5.22, 7.05, 13.62], [-7.31, 0.21, 13.71], [-7.31, 4.23, 14.33], [-5.22, 0.74, 15.06], [-5.22, 3.24, 15.11], [-7.31, 6.27, 15.95], [-7.31, 8.77, 16.0], [-5.22, 5.28, 16.73], [-5.22, 9.3, 17.35], [-7.31, 2.46, 17.44], [-7.31, 7.21, 19.0], [-5.22, 4.55, 19.08], [-5.22, 0.52, 19.71], [-7.31, 4.02, 20.44], [-7.31, 1.51, 20.49], [-5.22, 8.0, 21.33], [-5.22, 5.49, 21.37], [-7.31, 8.99, 22.1], [-7.31, 4.96, 22.73], [-5.22, 2.3, 22.81], [-5.22, 7.05, 24.38], [-7.31, 0.21, 24.46], [-7.31, 4.23, 25.09], [-5.22, 0.74, 25.82], [-5.22, 3.24, 25.86], [-7.31, 6.27, 26.7], [-7.31, 8.77, 26.75], [-5.22, 5.28, 27.48], [-5.22, 9.32, 28.12], [-7.28, 2.54, 28.27], [-7.34, 7.19, 29.82], [-5.15, 4.62, 29.82], [-5.06, 0.48, 30.5], [-7.74, 4.56, 31.74], [-7.18, 1.28, 31.22], [-5.16, 8.18, 32.15], [-5.91, 5.88, 32.65], [3.92, 9.49, 32.38], [-1.05, 9.41, 6.67], [-3.13, 2.26, 6.89], [-3.13, 7.34, 8.16], [-1.04, 4.64, 8.25], [-1.04, 0.48, 9.0], [-3.13, 4.06, 9.66], [-3.13, 1.54, 9.82], [-1.04, 7.98, 10.56], [-1.04, 5.47, 10.6], [-3.13, 8.92, 11.4], [-3.13, 4.96, 11.98], [-1.04, 2.3, 12.06], [-1.04, 7.05, 13.62], [-3.13, 0.21, 13.71], [-3.13, 4.23, 14.33], [-1.04, 0.74, 15.06], [-1.04, 3.24, 15.11], [-3.13, 6.27, 15.95], [-3.13, 8.77, 16.0], [-1.04, 5.28, 16.73], [-1.04, 9.3, 17.35], [-3.13, 2.46, 17.44], [-3.13, 7.21, 19.0], [-1.04, 4.55, 19.08], [-1.04, 0.52, 19.71], [-3.13, 4.02, 20.44], [-3.13, 1.51, 20.49], [-1.04, 8.0, 21.33], [-1.04, 5.49, 21.37], [-3.13, 8.99, 22.1], [-3.13, 4.96, 22.73], [-1.04, 2.3, 22.81], [-1.04, 7.05, 24.38], [-3.13, 0.21, 24.46], [-3.13, 4.23, 25.09], [-1.04, 0.74, 25.82], [-1.04, 3.24, 25.86], [-3.13, 6.27, 26.7], [-3.13, 8.77, 26.75], [-1.04, 5.28, 27.48], [-1.01, 9.3, 28.12], [-3.14, 2.56, 28.15], [-3.13, 7.2, 29.78], [-1.07, 4.56, 29.79], [-1.03, 0.78, 30.21], [-2.56, 4.13, 31.73], [-3.05, 1.64, 31.18], [-0.98, 7.7, 32.14], [-1.2, 5.34, 33.41], [-6.92, 1.18, 33.66], [3.13, 9.41, 6.67], [-11.48, 2.26, 6.89], [1.04, 7.34, 8.16], [-9.39, 4.64, 8.25], [-9.39, 0.48, 9.0], [1.04, 4.06, 9.66], [-11.48, 1.54, 9.82], [3.13, 7.98, 10.56], [-9.39, 5.47, 10.6], [1.05, 8.92, 11.4], [1.04, 4.96, 11.98], [-9.39, 2.3, 12.06], [-9.39, 7.05, 13.62], [-11.48, 0.21, 13.71], [1.04, 4.23, 14.33], [-9.39, 0.74, 15.06], [-9.39, 3.24, 15.11], [1.04, 6.27, 15.95], [1.04, 8.77, 16.0], [-9.39, 5.28, 16.73], [3.13, 9.3, 17.35], [1.04, 2.46, 17.44], [1.04, 7.21, 19.0], [-9.39, 4.55, 19.08], [-9.39, 0.52, 19.71], [1.04, 4.02, 20.44], [-11.48, 1.51, 20.49], [3.13, 8.0, 21.33], [-9.39, 5.49, 21.37], [1.04, 8.99, 22.1], [1.04, 4.96, 22.73], [-9.39, 2.3, 22.81], [-9.39, 7.05, 24.38], [-11.48, 0.21, 24.46], [1.04, 4.23, 25.09], [-9.39, 0.74, 25.82], [-9.39, 3.24, 25.86], [1.04, 6.27, 26.7], [1.04, 8.77, 26.75], [-9.39, 5.28, 27.48], [3.13, 9.28, 28.09], [1.07, 2.55, 28.2], [0.98, 7.07, 29.7], [-9.38, 4.51, 29.87], [-9.37, 0.55, 30.46], [0.04, 3.84, 31.9], [-11.45, 1.56, 31.26], [2.78, 7.39, 32.17], [-10.0, 3.76, 32.25], [-2.68, -0.01, 32.81], [-5.26, 4.05, 44.56], [-5.95, 7.22, 44.57], [-4.21, 6.42, 42.0], [-7.0, 4.85, 42.03], [-5.25, 4.05, 39.43], [-5.95, 7.22, 39.43], [-4.19, 6.26, 36.99], [-7.11, 4.87, 36.91], [-5.34, 3.12, 32.29], [-5.91, 7.28, 34.89], [-3.17, 8.81, 44.56], [-8.04, 2.46, 44.57], [-6.29, 1.66, 42.0], [-9.08, 0.09, 42.03], [-3.16, 8.81, 39.43], [-8.03, 2.47, 39.43], [-6.46, 1.83, 36.46], [-8.98, 0.07, 36.73], [-2.96, 8.03, 34.06], [-8.38, 3.04, 34.33], [-8.74, 5.64, 44.56], [3.09, 8.8, 44.57], [-7.69, 8.01, 42.0], [2.05, 6.43, 42.03], [-8.73, 5.64, 39.43], [3.1, 8.81, 39.43], [-7.66, 8.13, 37.07], [2.14, 6.37, 36.88], [-8.46, 5.9, 34.17], [3.35, 9.13, 34.82], [-10.83, 0.88, 44.56], [1.01, 4.05, 44.57], [-9.77, 3.25, 42.0], [-0.04, 1.68, 42.03], [-10.82, 0.88, 39.43], [1.01, 4.05, 39.43], [-9.87, 3.25, 36.93], [-0.09, 1.88, 36.78], [-10.43, 0.81, 33.87], [1.03, 4.05, 34.43], [0.31, 7.22, 44.56], [-4.56, 0.88, 44.57], [-2.81, 0.08, 42.0], [-1.43, 8.02, 42.03], [0.32, 7.22, 39.43], [-4.55, 0.88, 39.43], [-2.86, 0.1, 37.0], [-1.44, 8.13, 36.81], [0.71, 7.24, 34.3], [-4.48, 0.82, 34.53], [-1.78, 2.47, 44.56], [-2.47, 5.63, 44.57], [-0.73, 4.83, 42.0], [-3.52, 3.26, 42.03], [-1.77, 2.47, 39.43], [-2.47, 5.64, 39.43], [-0.84, 5.02, 36.69], [-3.5, 3.15, 36.73], [-1.78, 2.51, 34.04], [-3.68, 4.98, 34.19]], "largest_force_eV_per_A": 0.036}, "notes_on_the_results": {"warnings": ["Alone, the slab of BaCu₂Se₂ has states deep in its gap, as a face that isn't fully reconstructed does. Its bare levels, the dipole and the work may therefore be far from a real surface's, and so may the line-up where the crystals hardly bond.", "The joined cell has rearranged, moving an atom of Cu in BaCu₂Se₂ by 1.9 Å and an atom of Tb in TbHg by 2.2 Å, and another search could end elsewhere.", "The crystals have begun to react or mix, and the values include that. These atoms have lost at least half of their shortest bonds to their own crystal, and are bonded to the other: 3 Se of BaCu₂Se₂ (from Cu to Tb), 1 Cu of BaCu₂Se₂ (from Se to Hg) and 1 Tb of TbHg (from Hg to Se).", "Alone, the slab of BaCu₂Se₂ has rearranged, moving an atom of Cu by 3.3 Å. Its bare levels are that slab's, and the work is measured against it."]}, "run_times": ["structure search with the learned potential PET-MAD and D3 (210 atoms): 524 s on 16 vCPUs (AMD EPYC).", "r²SCAN+rVV10 potentials and edges of a bulk crystal in our DFT code (20 atoms): 10 s on 16 vCPUs (AMD EPYC).", "HSE06 band edges of a bulk crystal in our DFT code (20 atoms): 23 s on 60 vCPUs (AMD EPYC).", "r²SCAN+rVV10 relaxation of a slab in our DFT code, 7 runs (60 to 210 atoms): 188 to 4,469 s each on 16 vCPUs (Intel Xeon).", "r²SCAN+rVV10 single point of a slab in our DFT code, 6 runs (150 to 210 atoms): 232 to 1,420 s each on 60 vCPUs (AMD EPYC, Intel Xeon).", "r²SCAN+rVV10 single point of a slab in our DFT code (60 atoms): 144 s on 16 vCPUs (Intel Xeon)."]}